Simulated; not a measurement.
{"property": "nucleation of a metal on a surface: a small cluster, flat against heaped", "metal": "Pt", "atoms": 6, "substrate": "monolayer MoS₂", "series": ["Pt clusters on monolayer MoS₂, by the number of atoms", "Clusters of 6 atoms on monolayer MoS₂, by the metal", "Clusters of 6 Pt atoms, by the substrate"], "slab": "It's one free-standing layer. Its cell has 48 atoms.", "method": "Plane-wave PAW DFT, with a dipole correction, a 2×2 k-mesh and 0.03 eV of Gaussian smearing, from which the energies are extrapolated to none. r²SCAN+rVV10 (cutoff 570 eV) chose the structures. PBEsol (420 eV) and rev-vdW-DF2 (420 eV) relaxed those again wherever they give a value, with no wider search. Each of these has its own lattice constant. HSE06+D3(BJ) (420 eV) gives single points on r²SCAN+rVV10's structures. In the DFT code each final energy had a search for lower electronic states with collinear spins, which doesn't try every magnetic order. There is no spin–orbit, zero-point or thermal term, and no vibrations were calculated. The free atom is in each method's lowest state, which needn't be the real atom's.", "search": "The learned potentials PET-MAD-S v1.6.0 and PET-OMat-S v1.0.0 (with D3) and a third one relaxed 490 random, grown and altered starts, and any that split or came within 4.3 Å of its periodic image was dropped. r²SCAN+rVV10 at 450 eV on a 1×1 k-mesh shifted off Γ began to relax 21 of their low structures, and went on with 7, of which 2 had the full settings. A potential also chose some of the relaxations' steps, but every structure here ends on DFT's own forces (at most 0.06 eV/Å, or 0.08 in the other relaxed methods).", "definitions": "A cluster is heaped if an atom sits on top of others, or stands over 1.2 Å above one and clearly further from the slab, so an upright one counts. Any other is called flat, and can be tilted, puckered or even three-dimensional. Either may be a saddle. One under which a bond of the slab has parted counts apart, as reacted. Reactions, alloying and defects weren't searched for. But for their difference, the energies are of the lower of flat and heaped, and a positive binding is a gain.", "known_errors": "This method missed our own marks against measurements. In r²SCAN+rVV10, dimers' binding on metals had a median error of 47% (0.09 eV; always guessing the measured median gives 34%), too strong in 6 of 14, with the right sign in 10 of 11 changes over 0.1 eV. Lone atoms' binding, nearly all on metals, had a median error of 26% (0.53 eV; always guessing the measured median gives 15%), too strong in 21 of 26, with the right sign in 48 of 62 changes over 0.1 eV. Whether the flat cluster of six is the lower gave the observed wetting in 50 of 59 pairs, and wrongly said 'wets' in 9 and 'does not wet' in 0, while guessing that metals alone are wetted gets 50. No nitride, silica or passivated face was among these. A search of twice the effort from another seed, on 25 random pairs of this sort, ended over 0.1 eV lower for 8 of 129 structures and as much higher for 1 (by at most 1.2 eV, or 11% of that one's binding against free atoms). It found 6 forms that the first hadn't, and missed 3. With a denser mesh (and a metal one layer thicker) or a wider sheet, the binding per atom of 12 clusters of four against free atoms moved by at most 0.09 eV (2%). Heaped less flat moved by at most 0.11 eV (10% of its mean size), but for one case whose new search missed the lowest heap, by 2.0 eV.", "doubts": ["Some of these results are doubtful; see the notes after them."], "energies_eV": {"heaped less flat, for the whole cluster (positive if flat is lower)": {"r²SCAN+rVV10": -1.21, "PBEsol": -1.03, "rev-vdW-DF2": -1.11, "HSE06+D3(BJ)": -0.93}, "binding per atom, against lone adatoms": {"r²SCAN+rVV10": 1.08, "PBEsol": 0.89, "rev-vdW-DF2": 1.03, "HSE06+D3(BJ)": 0.84}, "binding of the last atom, against a lone adatom": {"r²SCAN+rVV10": 1.65, "PBEsol": 1.43, "rev-vdW-DF2": 1.54}, "energy per atom over the bulk metal": {"r²SCAN+rVV10": 1.92, "PBEsol": 1.92, "rev-vdW-DF2": 1.8}, "binding per atom, against free atoms": {"r²SCAN+rVV10": 4.19, "PBEsol": 4.5, "rev-vdW-DF2": 4.11, "HSE06+D3(BJ)": 3.84}, "binding against two clusters, of 4 and 2 atoms": {"r²SCAN+rVV10": 2.49, "PBEsol": 2.18, "rev-vdW-DF2": 2.41, "HSE06+D3(BJ)": 1.86}, "binding against two clusters, of 3 and 3 atoms": {"r²SCAN+rVV10": 3.19, "PBEsol": 3.04, "rev-vdW-DF2": 2.93}}, "agreement_on_the_sign": {"heaped less flat, for the whole cluster (positive if flat is lower)": "all 4 methods agree", "binding per atom, against lone adatoms": "all 4 methods agree"}, "structures_in_r²SCAN+rVV10": {"surface_cell_ang": [[12.69, 0.0], [6.34, 10.99]], "flat": {"shape": "planar", "raised_atoms": 0, "distances_between_neighbours_ang": [2.54, 2.54, 2.55, 2.55, 2.57, 2.57, 2.72, 2.72, 2.74], "each_atom's_nearest_in_the_slab_ang": ["S 2.22", "S 2.23", "S 2.20", "S 2.23", "S 2.20", "S 2.22"], "heights_over_the_clean_slab's_highest_atom_but_H_ang": [2.15, 2.21, 2.16, 2.09, 2.16, 2.15], "largest_move_of_a_slab_atom_but_H_ang": 0.07, "bader_charge_e": 0.0, "atoms'_Hirshfeld_moments_muB": [0.4, 0.4, 0.0, 0.0, 0.0, 0.4], "moment_of_the_cell_muB": 2.0, "highest_filled_and_lowest_empty_level_on_the_mesh_from_the_vacuum_eV": [-5.25, -5.01], "binding_within_the_cluster_lifted_off_and_frozen_eV": 19.02, "binding_of_that_frozen_cluster_to_the_slab_eV": 4.89, "distance_to_its_periodic_image_ang": 7.6, "atoms_from_its_middle_ang": ["Pt -0.02 2.96 0.00", "Pt 1.35 0.78 0.06", "Pt -1.36 0.80 0.01", "Pt -2.54 -1.47 -0.06", "Pt 0.01 -1.58 0.01", "Pt 2.55 -1.49 0.00"], "nearest_slab_atoms_ang": ["S -1.77 0.87 -2.15", "S -0.14 -1.97 -2.15", "S 3.07 -1.90 -2.13", "S -0.11 3.61 -2.13", "S -3.30 -1.91 -2.11", "S 1.52 0.88 -2.17"]}, "heaped": {"shape": "three-dimensional", "raised_atoms": 2, "distances_between_neighbours_ang": [2.5, 2.5, 2.51, 2.54, 2.56, 2.56, 2.57, 2.69, 2.81, 2.85, 3.09], "each_atom's_nearest_in_the_slab_ang": ["S 4.57", "S 2.23", "S 2.16", "S 2.16", "S 2.22", "S 4.61"], "heights_over_the_clean_slab's_highest_atom_but_H_ang": [4.28, 2.18, 2.1, 2.08, 2.17, 4.31], "largest_move_of_a_slab_atom_but_H_ang": 0.08, "bader_charge_e": 0.02, "atoms'_Hirshfeld_moments_muB": [0.5, 0.4, 0.4, 0.1, 0.2, 0.3], "moment_of_the_cell_muB": 2.0, "highest_filled_and_lowest_empty_level_on_the_mesh_from_the_vacuum_eV": [-5.07, -4.62], "binding_within_the_cluster_lifted_off_and_frozen_eV": 18.94, "binding_of_that_frozen_cluster_to_the_slab_eV": 6.18, "distance_to_its_periodic_image_ang": 9.0, "atoms_from_its_middle_ang": ["Pt 1.08 0.05 1.43", "Pt 2.09 -1.01 -0.68", "Pt -0.71 -1.21 -0.75", "Pt 0.82 1.19 -0.78", "Pt -1.87 1.09 -0.68", "Pt -1.42 -0.12 1.46"], "nearest_slab_atoms_ang": ["S -0.67 -1.39 -2.91", "S 0.93 1.47 -2.92", "S -2.23 1.43 -2.84", "S 2.52 -1.34 -2.84"]}}, "states_in_HSE06+D3(BJ)": {"flat": {"moment_of_the_cell_muB": 2.0, "highest_filled_and_lowest_empty_level_on_the_mesh_from_the_vacuum_eV": [-5.39, -4.66]}, "heaped": {"moment_of_the_cell_muB": 2.0, "highest_filled_and_lowest_empty_level_on_the_mesh_from_the_vacuum_eV": [-5.19, -4.26]}, "clean slab": {"band_edges_from_the_vacuum_on_a_3x3_mesh_through_Gamma_eV": [-6.38, -4.23]}, "D3's_part_of_heaped_less_flat_which_can_jump_with_coordination_eV": 0.67}, "lone_adatom": {"binding_against_the_free_atom_eV": {"r²SCAN+rVV10": 3.11, "PBEsol": 3.61, "rev-vdW-DF2": 3.08, "HSE06+D3(BJ)": 3.0}, "in_r²SCAN+rVV10": {"each_atom's_nearest_in_the_slab_ang": ["S 2.28, S 2.28, S 2.28"], "heights_over_the_clean_slab's_highest_atom_but_H_ang": [1.21], "largest_move_of_a_slab_atom_but_H_ang": 0.17, "bader_charge_e": 0.09, "atoms'_Hirshfeld_moments_muB": [0.0], "moment_of_the_cell_muB": 0.0, "highest_filled_and_lowest_empty_level_on_the_mesh_from_the_vacuum_eV": [-5.75, -4.12]}}, "free_atom's_unpaired_electrons": {"r²SCAN+rVV10": 2.0, "PBEsol": 2.0, "rev-vdW-DF2": 2.0, "HSE06+D3(BJ)": 2.0}, "bulk_metal_cohesive_energy_eV": {"r²SCAN+rVV10": 6.11, "PBEsol": 6.41, "rev-vdW-DF2": 5.9}, "clean_slab_in_r²SCAN+rVV10": {"band_edges_from_the_vacuum_on_a_3x3_mesh_through_Gamma_eV": [-6.16, -4.39]}, "other_runs": "Those of the lone adatom, the clean slab and the other references are in this pair's record of two atoms, and each smaller cluster's in its own.", "notes_on_the_results": {"doubts": ["The program questioned the state or energy of the flat cluster in HSE06+D3(BJ) (unconfirmed_state), the heaped cluster in HSE06+D3(BJ) (unconfirmed_state), the free atom in PBEsol (fractionally_occupied_shell) and the free atom in rev-vdW-DF2 (fractionally_occupied_shell)."]}, "run_times": ["relaxations with a learned potential, and not DFT, 5 runs (54 atoms): 1 to 20 s each on one shared H100.", "search for a cluster's structures on the learned potential PET-MAD-S v1.6.0 (54 atoms): 272 s on 8 vCPUs (AMD EPYC).", "search for a cluster's structures on the learned potential PET-OMat-S v1.0.0 (54 atoms): 176 s on 8 vCPUs (AMD EPYC).", "r²SCAN+rVV10 points of a first look at a cluster, in the DFT code, 11 runs (54 atoms): 64 to 130 s each on 8 vCPUs (AMD EPYC, Intel Xeon).", "r²SCAN+rVV10 points of a first look at a cluster (first steps chosen on PET-OMat-S v1.0.0, corrected to them), in the DFT code, 7 runs (54 atoms): 74 to 128 s each on 8 vCPUs (AMD EPYC).", "r²SCAN+rVV10 points of a first look at a cluster (first steps chosen on PET-MAD-S v1.6.0, corrected to them), in the DFT code, 3 runs (54 atoms): 68 to 260 s each on 8 vCPUs (AMD EPYC, Intel Xeon).", "r²SCAN+rVV10 points that relax a cluster (first steps chosen on PET-MAD-S v1.6.0, corrected to them), in the DFT code, 2 runs (54 atoms): 89 to 230 s each on 8 vCPUs (Intel Xeon).", "r²SCAN+rVV10 points that relax a cluster (first steps chosen on PET-OMat-S v1.0.0, corrected to them), in the DFT code (54 atoms): 1,739 s on 8 vCPUs (Intel Xeon).", "r²SCAN+rVV10 points that relax a cluster, in the DFT code, 4 runs (54 atoms): 54 to 110 s each on 8 vCPUs (AMD EPYC, Intel Xeon).", "r²SCAN+rVV10 points that relax a cluster, with the search for lower states (first steps chosen on PET-MAD-S v1.6.0, corrected to them), in the DFT code (54 atoms): 900 s on 16 vCPUs (Intel Xeon).", "r²SCAN+rVV10 points that relax a cluster, with the search for lower states, in the DFT code (54 atoms): 587 s on 16 vCPUs (AMD EPYC).", "PBEsol points that relax a cluster, with the search for lower states (first steps chosen on PET-MAD-S v1.6.0, corrected to them), in the DFT code (54 atoms): 181 s on 16 vCPUs (Intel Xeon).", "rev-vdW-DF2 points that relax a cluster, with the search for lower states (first steps chosen on PET-MAD-S v1.6.0, corrected to them), in the DFT code (54 atoms): 172 s on 16 vCPUs (AMD EPYC).", "HSE06+D3(BJ) single point of a cluster on its slab, with the search for lower states, in the DFT code, 2 runs (54 atoms): 83 to 102 s each on one H200.", "r²SCAN+rVV10 single points of a cluster lifted off its slab, with the search for lower states, in the DFT code, 2 runs (6 atoms): 613 to 801 s each on 8 vCPUs (Intel Xeon).", "PBEsol points that relax a cluster, with the search for lower states, in the DFT code (54 atoms): 287 s on 16 vCPUs (Intel Xeon).", "rev-vdW-DF2 points that relax a cluster, with the search for lower states, in the DFT code (54 atoms): 274 s on 16 vCPUs (AMD EPYC)."]}